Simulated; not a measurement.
{"series": "Wet etching by NH₂O⁻, with 3 further water molecules: Si–CH₂SiH₃, with OH or F on the centre", "what_changes": "the number of F groups on the centre", "about": "These values are gathered from the members' own records, and the series may have further members that aren't given here. A pair of members is compared in the methods that have both. The methods disagree on it if two put it in opposite orders, each by more than any stated margin, and it's otherwise too close to tell if one is within that margin. Signs are counted likewise. A percentage is null where the mean size is within the margin. Agreement between methods doesn't show that they're right.", "quantities": [{"quantity": "the free-energy barrier at 25 °C, in kJ/mol, as the largest rise from the separate reactants, their complex or an intermediate", "methods_and_checks": ["Each cluster is a free molecule, whose name gives the bond that breaks after a dash, or as atoms 1 and 2 of its SMILES, and one step's rate isn't a film's etch rate. The functionals' values are def2-TZVPD single points by PySCF 2.15.1, in SMD water unless another continuum is named, on B3LYP-D4's structures, which a learned potential proposed, and with B3LYP-D4's vibrations. Any CCSD(T) is Psi4 1.11's DLPNO, with MP2's correction to the basis limit and ωB97M-V's solvation. The separate reactants are the cluster alone, and the etchant with its waters, each at 1 mol/L but for water, which is pure. Every method's barrier is along the path whose top is the lowest found by ωB97M-V, though it may start from a minimum beside that path, and every method's highest free energy is on that same path, which needn't be the lowest by the other methods. These calculations missed their check against measurements. ωB97M-V's barriers are 13 kJ/mol (17%) off on average for molecules in water, and order 49 of 53 clearly different pairs rightly, but its differences are about as far off as the measured ones are large. Against films' etch rates it's 27 kJ/mol (30%) off for Si, Ge and their compounds, and 44 (54%) too low for metals' oxides. It orders only 24 of 35 clear pairs of films rightly, and wrongly makes nitride faster than silica in dilute HF, and Ge slower than Si in H₂O₂."], "members": [{"member": "Si(OH)₃–CH₂SiH₃", "note": "Associative. Its record lists a doubt.", "ωB97M-V": 124.8, "PBE0-D3(BJ)": 133.2, "r²SCAN-D4": 126.3, "LC-ωPBE-D3(BJ)": 140.9, "ωB97M-V in C-PCM": 125.0}, {"member": "Si(OH)₂F–CH₂SiH₃", "note": "Associative. Its record lists a doubt.", "ωB97M-V": 137.9, "PBE0-D3(BJ)": 145.7, "r²SCAN-D4": 133.4, "LC-ωPBE-D3(BJ)": 143.7, "ωB97M-V in C-PCM": 142.2}, {"member": "Si(OH)F₂–CH₂SiH₃", "note": "Associative.", "ωB97M-V": 118.4, "PBE0-D3(BJ)": 113.9, "r²SCAN-D4": 105.0, "LC-ωPBE-D3(BJ)": 119.9, "CCSD(T)": 125.8, "ωB97M-V in C-PCM": 123.2}, {"member": "SiF₃–CH₂SiH₃", "note": "Associative.", "ωB97M-V": 127.6, "PBE0-D3(BJ)": 136.1, "r²SCAN-D4": 123.1, "LC-ωPBE-D3(BJ)": 133.3, "CCSD(T)": 139.2, "ωB97M-V in C-PCM": 140.4}], "agreement": {"margin": 4.0, "all methods": {"on_each_member's_sign": {"agree": 4, "disagree": 0}, "on_each_pair's_order": {"agree": 2, "disagree": 1, "too_close_to_tell": 3}}, "PBE0-D3(BJ) against ωB97M-V": {"on_each_member's_sign": {"agree": 4, "disagree": 0}, "on_each_pair's_order": {"agree": 5, "disagree": 0, "too_close_to_tell": 1}, "mean_difference": 5.05, "mean_absolute_difference_as_percent_of_the_mean_size": 5.7, "mean_absolute_difference_in_changes_between_members_as_percent_of_their_mean_size": 64.6}, "r²SCAN-D4 against ωB97M-V": {"on_each_member's_sign": {"agree": 4, "disagree": 0}, "on_each_pair's_order": {"agree": 5, "disagree": 0, "too_close_to_tell": 1}, "mean_difference": -5.23, "mean_absolute_difference_as_percent_of_the_mean_size": 4.7, "mean_absolute_difference_in_changes_between_members_as_percent_of_their_mean_size": 72.9}, "LC-ωPBE-D3(BJ) against ωB97M-V": {"on_each_member's_sign": {"agree": 4, "disagree": 0}, "on_each_pair's_order": {"agree": 4, "disagree": 0, "too_close_to_tell": 2}, "mean_difference": 7.28, "mean_absolute_difference_as_percent_of_the_mean_size": 5.7, "mean_absolute_difference_in_changes_between_members_as_percent_of_their_mean_size": 71.6}, "ωB97M-V in C-PCM against ωB97M-V": {"on_each_member's_sign": {"agree": 4, "disagree": 0}, "on_each_pair's_order": {"agree": 3, "disagree": 0, "too_close_to_tell": 3}, "mean_difference": 5.52, "mean_absolute_difference_as_percent_of_the_mean_size": 4.3, "mean_absolute_difference_in_changes_between_members_as_percent_of_their_mean_size": 62.5}, "CCSD(T) against ωB97M-V": {"on_each_member's_sign": {"agree": 2, "disagree": 0}, "on_each_pair's_order": {"agree": 1, "disagree": 0}, "mean_difference": 9.5, "mean_absolute_difference_as_percent_of_the_mean_size": 7.7, "mean_absolute_difference_in_changes_between_members_as_percent_of_their_mean_size": 45.7}}}, {"quantity": "the path's highest free energy above the separate reactants at 25 °C, in kJ/mol", "methods_and_checks": ["Each cluster is a free molecule, whose name gives the bond that breaks after a dash, or as atoms 1 and 2 of its SMILES, and one step's rate isn't a film's etch rate. The functionals' values are def2-TZVPD single points by PySCF 2.15.1, in SMD water unless another continuum is named, on B3LYP-D4's structures, which a learned potential proposed, and with B3LYP-D4's vibrations. Any CCSD(T) is Psi4 1.11's DLPNO, with MP2's correction to the basis limit and ωB97M-V's solvation. The separate reactants are the cluster alone, and the etchant with its waters, each at 1 mol/L but for water, which is pure. Every method's barrier is along the path whose top is the lowest found by ωB97M-V, though it may start from a minimum beside that path, and every method's highest free energy is on that same path, which needn't be the lowest by the other methods. These calculations missed their check against measurements. ωB97M-V's barriers are 13 kJ/mol (17%) off on average for molecules in water, and order 49 of 53 clearly different pairs rightly, but its differences are about as far off as the measured ones are large. Against films' etch rates it's 27 kJ/mol (30%) off for Si, Ge and their compounds, and 44 (54%) too low for metals' oxides. It orders only 24 of 35 clear pairs of films rightly, and wrongly makes nitride faster than silica in dilute HF, and Ge slower than Si in H₂O₂."], "members": [{"member": "Si(OH)₃–CH₂SiH₃", "ωB97M-V": 108.3, "PBE0-D3(BJ)": 111.8, "r²SCAN-D4": 104.4, "LC-ωPBE-D3(BJ)": 126.4, "ωB97M-V in C-PCM": 102.6}, {"member": "Si(OH)₂F–CH₂SiH₃", "ωB97M-V": 110.6, "PBE0-D3(BJ)": 113.8, "r²SCAN-D4": 102.3, "LC-ωPBE-D3(BJ)": 118.6, "ωB97M-V in C-PCM": 111.2}, {"member": "Si(OH)F₂–CH₂SiH₃", "ωB97M-V": 80.4, "PBE0-D3(BJ)": 83.0, "r²SCAN-D4": 71.4, "LC-ωPBE-D3(BJ)": 86.3, "CCSD(T)": 92.2, "ωB97M-V in C-PCM": 76.2}, {"member": "SiF₃–CH₂SiH₃", "ωB97M-V": 66.4, "PBE0-D3(BJ)": 82.1, "r²SCAN-D4": 67.8, "LC-ωPBE-D3(BJ)": 74.8, "CCSD(T)": 85.1, "ωB97M-V in C-PCM": 73.3}], "agreement": {"margin": 4.0, "all methods": {"on_each_member's_sign": {"agree": 4, "disagree": 0}, "on_each_pair's_order": {"agree": 4, "disagree": 1, "too_close_to_tell": 1}}, "PBE0-D3(BJ) against ωB97M-V": {"on_each_member's_sign": {"agree": 4, "disagree": 0}, "on_each_pair's_order": {"agree": 4, "disagree": 0, "too_close_to_tell": 2}, "mean_difference": 6.25, "mean_absolute_difference_as_percent_of_the_mean_size": 6.8, "mean_absolute_difference_in_changes_between_members_as_percent_of_their_mean_size": 24.7}, "r²SCAN-D4 against ωB97M-V": {"on_each_member's_sign": {"agree": 4, "disagree": 0}, "on_each_pair's_order": {"agree": 4, "disagree": 0, "too_close_to_tell": 2}, "mean_difference": -4.95, "mean_absolute_difference_as_percent_of_the_mean_size": 6.2, "mean_absolute_difference_in_changes_between_members_as_percent_of_their_mean_size": 22.2}, "LC-ωPBE-D3(BJ) against ωB97M-V": {"on_each_member's_sign": {"agree": 4, "disagree": 0}, "on_each_pair's_order": {"agree": 5, "disagree": 0, "too_close_to_tell": 1}, "mean_difference": 10.1, "mean_absolute_difference_as_percent_of_the_mean_size": 11.0, "mean_absolute_difference_in_changes_between_members_as_percent_of_their_mean_size": 23.1}, "ωB97M-V in C-PCM against ωB97M-V": {"on_each_member's_sign": {"agree": 4, "disagree": 0}, "on_each_pair's_order": {"agree": 4, "disagree": 0, "too_close_to_tell": 2}, "mean_difference": -0.6, "mean_absolute_difference_as_percent_of_the_mean_size": 4.8, "mean_absolute_difference_in_changes_between_members_as_percent_of_their_mean_size": 26.5}, "CCSD(T) against ωB97M-V": {"on_each_member's_sign": {"agree": 2, "disagree": 0}, "on_each_pair's_order": {"agree": 1, "disagree": 0}, "mean_difference": 15.2, "mean_absolute_difference_as_percent_of_the_mean_size": 20.8, "mean_absolute_difference_in_changes_between_members_as_percent_of_their_mean_size": 49.3}}}]}